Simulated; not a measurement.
{"series": "Adsorption of SiMe3(NMe2) on β-Si₃N₄(0001)", "what_changes": "how the surface is ended", "about": "These values are gathered from the members' own records, and the series may have further members that aren't given here. A pair of members is compared in the methods that have both. The methods disagree on it if two put it in opposite orders, each by more than any stated margin, and it's otherwise too close to tell if one is within that margin. Signs are counted likewise. A percentage is null where the mean size is within the margin. Agreement between methods doesn't show that they're right.", "quantities": [{"quantity": "adsorption energy, in eV", "methods_and_checks": ["Plane-wave PAW DFT, with one adsorbate in a periodic slab's cell. A learned potential proposed the poses, r²SCAN+rVV10 relaxed the best, and the other functionals took its lowest structure, which they relaxed again on metals and left as it was elsewhere, so another form may be lower in them. Each value is for the lowest structure found in which the adsorbate stays whole, counted from the clean slab and the free adsorbate, and is negative for binding. A member that reacted in every start, or in effect in its lowest structure, is missing. Reactions weren't searched for and no barrier was calculated, so a member with no remark on a lower product may be only metastable too. Members can also differ in their cell, as each one's coverage shows, and unlike surfaces in their slab's thickness and in how fully they're ended."], "members": [{"member": "bare β-Si₃N₄(0001)", "note": "0.7 per nm²; N bonded to the surface's Si at 1.91 Å; counted from a metastable form of the clean slab; the search also met a lower product of a reaction, at -5.45 eV in r²SCAN+rVV10; its class is unchecked against measurements", "r²SCAN+rVV10": -2.44, "rev-vdW-DF2": -2.22, "RPBE-D3": -2.1, "HSE06-D3": -2.62, "ωB97M-V": -2.62}, {"member": "β-Si₃N₄(0001) with 6.0 Cl and 6.0 NH per nm²", "note": "0.7 per nm²; no bond to the surface; its class is unchecked against measurements", "r²SCAN+rVV10": -0.41, "rev-vdW-DF2": -0.39, "RPBE-D3": -0.41, "HSE06-D3": -0.48, "ωB97M-V": -0.47}, {"member": "β-Si₃N₄(0001) with 6.0 F and 6.0 NH per nm²", "note": "0.7 per nm²; no bond to the surface; its class is unchecked against measurements", "r²SCAN+rVV10": -0.52, "rev-vdW-DF2": -0.44, "RPBE-D3": -0.49, "HSE06-D3": -0.57, "ωB97M-V": -0.57}, {"member": "β-Si₃N₄(0001) with 6.0 Si–H and 6.0 NH per nm²", "note": "0.7 per nm²; no bond to the surface; its class is unchecked against measurements", "r²SCAN+rVV10": -0.57, "rev-vdW-DF2": -0.53, "RPBE-D3": -0.62, "HSE06-D3": -0.69, "ωB97M-V": -0.67}, {"member": "β-Si₃N₄(0001) with 6.0 NH₂ and 6.0 NH per nm²", "note": "0.7 per nm²; hydrogen-bonded; its class is unchecked against measurements", "r²SCAN+rVV10": -0.54, "rev-vdW-DF2": -0.5, "RPBE-D3": -0.57, "HSE06-D3": -0.62, "ωB97M-V": -0.57}, {"member": "β-Si₃N₄(0001) with 6.0 OH and 6.0 NH per nm²", "note": "0.7 per nm²; hydrogen-bonded; counted from a metastable form of the clean slab; its class is unchecked against measurements", "r²SCAN+rVV10": -0.94, "rev-vdW-DF2": -0.92, "RPBE-D3": -0.9, "HSE06-D3": -0.99, "ωB97M-V": -0.9}], "agreement": {"margin": 0.05, "all methods": {"on_each_member's_sign": {"agree": 6, "disagree": 0}, "on_each_pair's_order": {"agree": 11, "disagree": 0, "too_close_to_tell": 4}}, "rev-vdW-DF2 against r²SCAN+rVV10": {"on_each_member's_sign": {"agree": 6, "disagree": 0}, "on_each_pair's_order": {"agree": 11, "disagree": 0, "too_close_to_tell": 4}, "mean_difference": 0.07, "mean_absolute_difference_as_percent_of_the_mean_size": 7.7, "mean_absolute_difference_in_changes_between_members_as_percent_of_their_mean_size": 10.3}, "RPBE-D3 against r²SCAN+rVV10": {"on_each_member's_sign": {"agree": 6, "disagree": 0}, "on_each_pair's_order": {"agree": 12, "disagree": 0, "too_close_to_tell": 3}, "mean_difference": 0.055, "mean_absolute_difference_as_percent_of_the_mean_size": 9.0, "mean_absolute_difference_in_changes_between_members_as_percent_of_their_mean_size": 19.1}, "HSE06-D3 against r²SCAN+rVV10": {"on_each_member's_sign": {"agree": 6, "disagree": 0}, "on_each_pair's_order": {"agree": 12, "disagree": 0, "too_close_to_tell": 3}, "mean_difference": -0.0917, "mean_absolute_difference_as_percent_of_the_mean_size": 10.1, "mean_absolute_difference_in_changes_between_members_as_percent_of_their_mean_size": 7.6}, "ωB97M-V against r²SCAN+rVV10": {"on_each_member's_sign": {"agree": 6, "disagree": 0}, "on_each_pair's_order": {"agree": 12, "disagree": 0, "too_close_to_tell": 3}, "mean_difference": -0.0633, "mean_absolute_difference_as_percent_of_the_mean_size": 8.5, "mean_absolute_difference_in_changes_between_members_as_percent_of_their_mean_size": 11.5}}}]}